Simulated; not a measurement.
{"formula": "Na4IrO5", "space_group": "P-1", "property": "magnetic ground state among collinear orders", "method": {"name": "r²SCAN", "program": "dft", "known_error": "On insulators without a U in our tests, it told rightly whether a magnet has a net moment or is an antiferromagnet in 124 of 135, missed measured ordered moments by 0.4 μB on average, and gave an order to 9 of 22 that really have none. Its competing phases and elements may have used any of our builds. Put on one zero, their energies agreed within 0.13 meV per atom in nine of ten, but about one magnetic run in fifty ended in another state."}, "notes": ["The moments are spins alone, and a site's is that within a sphere whose radius is about 0.4 of its atom's shortest bond. That holds only a third to three quarters of a 4d or 5d ion's spin.", "A label such as O1 counts that element's sites, in the structure's order.", "The values with spin–orbit coupling rest on a further run, with no atom moved and the spins started along c. All the others leave it out.", "With spin–orbit coupling a gap in r²SCAN is usually too narrow, so it needn't be nearer the real one than the gap without.", "The magnetic orders were compared without spin–orbit coupling, which is strong on Ir, and can change which is lowest."], "caution": "Some of these results are doubtful; see the notes after them.", "structure": {"cell": {"a": 5.617, "b": 5.631, "c": 8.433, "alpha": 109.2, "beta": 101.54, "gamma": 102}, "sites": [["Na", "1a", 0, 0, 0], ["Na", "1f", 0.5, 0, 0.5], ["Na", "2i", 0.0853, 0.198, 0.7041], ["Na", "2i", 0.202, 0.4001, 0.4008], ["Na", "2i", 0.2918, 0.5827, 0.0967], ["Ir", "2i", 0.3971, 0.8013, 0.7979], ["O", "2i", 0.1001, 0.6275, 0.8439], ["O", "2i", 0.1891, 0.8169, 0.5956], ["O", "2i", 0.3028, 0.0198, 0.2422], ["O", "2i", 0.3856, 0.1572, 0.9626], ["O", "2i", 0.4412, 0.4705, 0.6823]], "relaxed_in": "r²SCAN", "starting_structure": "a guess, made by putting other elements into another crystal's structure, and relaxing or resizing it with learned potentials"}, "values": {"magnetic_order": "antiferromagnetic", "kind_of_order_is_decided_in_this_method": true, "net_moment_μB_per_formula_unit": 0.0, "site_moments_μB": {"Ir": [1.08, -1.08], "O1": [0.24, -0.24], "O2": [0.22, -0.22], "O3": [0.25, -0.25], "O5": [0.25, -0.25]}, "with_spin_orbit": {"sizes_of_spin_moments_μB": {"Ir": 1.02, "O": {"from": 0.01, "to": 0.24}}}, "without_it_on_the_same_k_points": {"sizes_of_spin_moments_μB": {"Ir": 1.08, "O": {"from": 0.0, "to": 0.25}}}, "list_of_orders": [{"order": "spins opposed in none of the Ir–Ir pairs at 3.18 Å, all at 5.51 Å, none at 5.56 Å, all at 5.64 Å and all at 5.68 Å", "energy_meV_per_magnetic_atom": -23}, {"order": "spins opposed in all of the Ir–Ir pairs at 3.18 Å, all at 5.51 Å, all at 5.56 Å, none at 5.64 Å and all at 5.68 Å", "energy_meV_per_magnetic_atom": -21}, {"order": "the ground state's order (spins opposed in all of the Ir–Ir pairs at 3.18 Å, all at 5.51 Å, none at 5.56 Å, all at 5.64 Å and none at 5.68 Å)", "energy_meV_per_magnetic_atom": -21}, {"order": "spins opposed in none of the Ir–Ir pairs at 3.18 Å, all at 5.51 Å, all at 5.56 Å, all at 5.64 Å and all at 5.68 Å", "energy_meV_per_magnetic_atom": -20}, {"order": "parallel spins", "energy_meV_per_magnetic_atom": 0}]}, "ground_state": {"method": "r²SCAN", "program": "dft", "energy_above_hull_meV_per_atom": 0}, "notes_on_the_results": {"notes": ["By their coarse meshes of k-points, the list's energies can be several meV off.", "Spins are opposed in all of the Ir–Ir pairs at 3.21 Å. The spins form alternating (−1 1 2) layers, 2.7 Å apart.", "This is the lowest state found from 17 collinear starts. The list's distances and energies, per Ir, are from rougher runs with fewer k-points, on the structure relaxed from parallel spins. With the two compared states relaxed and with the full k-points, this state lies 26 meV per Ir below parallel spins. The order that is lowest in the list has no final run to set against this one, so the pattern of the opposed spins is in doubt. The list leaves out further states, from −20 up.", "The ground state's band edges weren't searched for again with spin–orbit coupling, so its gap with that may be too wide.", "Without a U, the gap in r²SCAN of a compound with moments on an open d shell can be several times too narrow."]}}